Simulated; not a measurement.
{"material": "Fd-3m MgAl₂O₄(110) on Pm-3m CsPbCl₃(110)", "family": "junctions of semiconductors and insulators", "design": {"substrate": "CsPbCl3", "film": "MgAl2O4", "fit": 1}, "method": "One abrupt interface between two stoichiometric slabs in vacuum, at 0 K, with the film strained to the substrate. Indices are on the axes of each space group's standard setting. Each crystal was relaxed beforehand in r²SCAN+rVV10 in VASP. The learned potential PET-MAD ranked its faces and endings, and with D3 chose the arrangement, and but for magnetic metals and some other magnets set the film's thinning and inner displacements and each slab's far face, which DFT holds as they are. r²SCAN+rVV10 in our DFT code (PAW, 480 eV, dipole correction) relaxed up to 6 Å on each side of the interface, and the same atoms of each slab alone, for up to three pairs of endings. The values are those of the pair with the highest work of separation less the cost of its two cuts, which is the potential's less what the bare slabs gain in DFT. Band edges are those of the unstrained bulk crystals in HSE06, plus any spin–orbit shift, lined up by the atoms' potentials in each slab's middle, and followed to the interface along any field there. The spin–orbit shifts of CsPbCl₃ are HSE06's own, on that build. They're how far the whole zone's edges move, against the mean potential, when the coupling is turned on.", "check_against_measurements": {"summary": "The valence offsets were compared with published measurements on 103 pairs, whatever face was measured, and the conduction offsets on 40, many of them derived from measured gaps. They were 0.91 and 0.93 eV off (root mean square). Half of the valence offsets were within 0.38 eV, but 19 missed by over 1 eV, and the worst by 3.9 eV. Sorted afterwards, those with a face that is said to be made neutral by a partly filled plane, or with a warning of a field, did no better than predicting no change, and those with a gap of over 6 eV were about 1.2 eV off. The work and the dipole are unchecked. About a fifth of the library was added after this comparison: most of its magnets, ordered alloys and semimetals, every crystal of over 24 atoms, and those with Pr, Nd or a noble gas.", "properties": {"valence offset": {"bar": "missed, with a mean error in a change of 0.92 eV, against a bar of 0.35 and 1.76 for predicting no change", "least_change_taken_as_resolved": "0.95 eV"}, "conduction offset": {"bar": "missed, with a mean error in a change of 0.70 eV, against a bar of 0.35 and 1.42 for predicting no change", "least_change_taken_as_resolved": "0.95 eV"}}}, "known_limit": "Our DFT code often warns that a k-mesh, which is shifted off Γ, lacks the crystal's symmetry. For 107 bulk crystals with that warning, the HSE06 gaps were within 0.1 eV of VASP's. Its effect on the slabs is untested.", "warnings": ["Nothing tests how far the two crystals would react in time, or whether this interface could be grown. Other faces, endings or oxygen contents can give very different values."], "caution": "Some of these results are doubtful; see the notes after them.", "substrate": {"formula": "CsPbCl3", "space_group": "Pm-3m", "lattice_lengths_A": [5.625, 5.625, 5.625], "face": "(110)", "cells_in_the_ending": 1, "outer_planes_before_relaxing": "Cl, CsPbCl at 2.0 Å (the cut goes through a plane of Cl₂, and leaves it partly filled, with Cl)", "on_the_relaxed_bare_face": "each element's outermost atom lies at a depth of 0.0 Å for Cl, 1.1 Å for Pb and 1.6 Å for Cs", "hse06_gap_eV": 1.34, "r2scan_rvv10_gap_without_spin_orbit_coupling_eV": 2.31, "spin_orbit_coupling_included": true, "bare_ionisation_energy_eV": 5.36, "bare_electron_affinity_eV": 4.02}, "film": {"formula": "MgAl2O4", "space_group": "Fd-3m", "lattice_lengths_A": [8.062, 8.062, 8.062], "face": "(110)", "cells_in_the_ending": 1, "outer_planes_before_relaxing": "AlO, O at 0.3 Å, Mg₂Al₂O₄ at 1.6 Å, Al₂O₂ at 2.9 Å (the cut goes through a plane of Al₂O₂, and leaves it partly filled, with AlO)", "on_the_relaxed_bare_face": "each element's outermost atom lies at a depth of 0.0 Å for O, 0.4 Å for Al and 1.2 Å for Mg", "note": "The lattice lengths are the unstrained crystal's, and the bare levels the strained film's.", "hse06_gap_eV": 7.27, "r2scan_rvv10_gap_without_spin_orbit_coupling_eV": 6.22, "spin_orbit_coupling_included": false, "bare_ionisation_energy_eV": 8.02, "bare_electron_affinity_eV": 0.75}, "fit": "1 cell of MgAl₂O₄(110) on 1 of CsPbCl₃(110), with [1-10] along [001], in 44.7 Å² and 123 atoms; the film is strained by −1.3% and −1.3% in the plane and +0.9% along its normal", "values": {"valence_offset_eV": -2.61, "conduction_offset_eV": 3.32, "work_of_separation_J_per_m2": 0.75, "shortest_distance_across_A": 2.38, "interface_dipole_eV": 0.05, "alignment": "straddling (type I), with the lower conduction edge in CsPbCl₃ and the higher valence edge in CsPbCl₃"}, "standard_errors": {}, "definitions": {"valence_offset_eV": "The film's valence edge less the substrate's.", "conduction_offset_eV": "The film's conduction edge less the substrate's.", "work_of_separation_J_per_m2": "The energy to part the interface into two relaxed slabs, with the film still strained.", "shortest_distance_across_A": "The shortest distance between an atom of the substrate and one of the film.", "interface_dipole_eV": "How far joining raises the film's levels against the substrate's, from where a common vacuum level puts them."}, "search": ["the learned potential PET-MAD, with D3's dispersion, relaxed 32 placings, and has a work of separation of 0.75 J/m² for this one", "CsPbCl₃ ends, before relaxing and in one cell of its face, in Cl, CsPbCl at 2.0 Å (the cut goes through a plane of Cl₂, and leaves it partly filled, with Cl)", "MgAl₂O₄ ends, before relaxing and in one cell of its face, in AlO, O at 0.3 Å, Mg₂Al₂O₄ at 1.6 Å, Al₂O₂ at 2.9 Å (the cut goes through a plane of Al₂O₂, and leaves it partly filled, with AlO)"], "other_endings": [], "bonding": "shortest distance across 2.38 Å (O–Pb, the film's atom first); contacts within 1.17 times their covalent radii and 0.7 Å of both atoms' shortest: O–Pb 2.2 per nm² at 2.38 Å, Al–Cl 6.7 per nm² at 2.40–2.52 Å, O–Cs 2.2 per nm² at 3.06 Å", "structure": {"cell_A": [[5.625, 0.0, 0.0], [0.0, 7.955, 0.0], [0.0, 0.0, 53.76]], "symbols": "Cl Cs Pb Cl Cl Cl Cs Pb Cl Cl Cl Cs Pb Cl Cl Cl Cs Pb Cl Cl Cl Cs Pb Cl Cl O Al O Mg Mg Al Al O O O O O O Al Al O O Mg Mg Al Al O O O O O O Al Al O O Mg Mg Al Al O O O O O O Al Al O O Mg Mg Al Al O O O O O O Al Al O O Mg Mg Al Al O O O O O O Al Al O O Mg Mg Al Al O O O O O O Al Al O O Mg Mg Al Al O O O O O Al O", "substrate_atoms": 25, "positions_from_the_learned_potential_A": [[2.81, 6.74, 7.29], [5.62, 0.03, 8.89], [2.8, 4.31, 8.39], [5.62, 4.16, 8.82], [2.8, 1.85, 10.3], [2.82, 5.55, 10.77], [0.0, 3.98, 12.45], [2.81, 0.0, 12.45], [0.0, 0.0, 12.45], [2.81, 5.97, 14.44], [2.81, 1.99, 14.44], [0.0, 0.0, 16.43], [2.81, 3.98, 16.43], [0.0, 3.98, 16.43], [2.81, 1.99, 18.41], [2.81, 5.97, 18.41], [0.0, 3.98, 20.4], [2.81, 0.0, 20.4], [0.0, 0.0, 20.4], [2.85, 5.67, 22.06], [2.8, 1.82, 22.66], [0.02, 0.24, 24.09], [2.81, 3.94, 24.54], [0.08, 4.8, 24.04], [2.72, 6.68, 25.84], [0.84, 3.3, 46.47], [0.16, 4.84, 46.12], [0.1, 6.64, 46.25], [0.09, 1.9, 45.25], [2.59, 3.68, 45.2], [4.35, 6.91, 44.98], [1.3, 6.93, 44.82], [1.34, 5.08, 44.78], [1.52, 0.71, 44.91], [4.24, 4.87, 45.21], [4.18, 0.74, 45.04], [5.55, 6.67, 43.62], [2.88, 6.9, 43.88], [2.88, 0.9, 43.72], [0.04, 4.81, 43.46], [0.02, 2.96, 43.48], [2.83, 2.76, 43.49], [2.84, 5.86, 42.21], [0.01, 7.86, 42.11], [1.43, 2.8, 42.18], [4.23, 2.82, 42.19], [4.07, 0.95, 42.18], [4.37, 4.71, 42.15], [1.6, 0.94, 42.16], [1.29, 4.72, 42.1], [2.83, 2.72, 40.89], [0.01, 2.93, 40.89], [0.02, 4.81, 40.73], [2.83, 0.84, 40.73], [2.83, 6.91, 40.58], [0.01, 6.7, 40.57], [0.02, 1.85, 39.3], [2.83, 3.8, 39.3], [4.23, 6.8, 39.3], [1.42, 6.8, 39.3], [1.27, 4.91, 39.3], [1.57, 0.74, 39.3], [4.38, 4.91, 39.3], [4.08, 0.74, 39.3], [0.02, 6.7, 38.02], [2.83, 6.91, 38.02], [2.83, 0.84, 37.86], [0.01, 4.81, 37.86], [0.01, 2.93, 37.7], [2.83, 2.72, 37.7], [2.83, 5.83, 36.42], [0.01, 7.78, 36.42], [1.42, 2.82, 36.42], [4.23, 2.83, 36.42], [4.08, 0.94, 36.42], [4.38, 4.72, 36.42], [1.57, 0.93, 36.42], [1.27, 4.71, 36.42], [2.83, 2.72, 35.14], [0.01, 2.93, 35.14], [0.02, 4.81, 34.98], [2.83, 0.84, 34.98], [2.83, 6.91, 34.83], [0.01, 6.7, 34.82], [0.02, 1.85, 33.55], [2.83, 3.8, 33.55], [4.23, 6.8, 33.55], [1.42, 6.8, 33.55], [1.27, 4.91, 33.55], [1.57, 0.74, 33.55], [4.38, 4.91, 33.55], [4.08, 0.74, 33.55], [0.02, 6.7, 32.27], [2.83, 6.91, 32.27], [2.83, 0.84, 32.11], [0.01, 4.81, 32.11], [0.01, 2.93, 31.95], [2.83, 2.72, 31.95], [2.88, 5.89, 30.62], [5.61, 7.82, 30.67], [1.42, 2.8, 30.7], [4.22, 2.81, 30.65], [4.04, 0.93, 30.65], [4.39, 4.71, 30.66], [1.57, 0.92, 30.69], [1.33, 4.75, 30.76], [2.79, 2.76, 29.4], [0.03, 2.97, 29.4], [0.14, 4.81, 29.41], [2.73, 0.9, 29.12], [2.82, 6.87, 28.89], [5.46, 6.61, 29.13], [5.58, 2.09, 27.6], [2.63, 3.54, 27.65], [4.26, 7.12, 27.78], [1.26, 6.86, 27.85], [1.25, 4.96, 27.97], [1.31, 0.69, 27.96], [4.37, 3.83, 26.92], [4.06, 0.89, 27.81], [5.49, 6.49, 26.63], [0.2, 4.67, 26.43], [1.29, 3.2, 26.2]], "relaxed_positions_A": [[2.81, 6.74, 7.29], [5.62, 0.03, 8.89], [2.8, 4.31, 8.39], [5.62, 4.16, 8.82], [2.8, 1.85, 10.3], [2.82, 5.55, 10.77], [0.0, 3.98, 12.45], [2.81, 0.0, 12.45], [0.0, 0.0, 12.45], [2.81, 5.97, 14.44], [2.81, 1.99, 14.44], [0.0, 0.0, 16.43], [2.81, 3.98, 16.43], [0.0, 3.98, 16.43], [2.81, 1.99, 18.41], [2.81, 5.97, 18.41], [0.0, 3.98, 20.4], [2.81, 0.0, 20.4], [0.0, 0.0, 20.4], [2.85, 5.67, 22.07], [2.79, 1.82, 22.67], [0.0, 0.25, 24.09], [2.81, 3.94, 24.52], [0.09, 4.81, 24.03], [2.71, 6.7, 25.83], [0.84, 3.3, 46.48], [0.16, 4.84, 46.13], [0.09, 6.64, 46.26], [0.09, 1.9, 45.26], [2.59, 3.68, 45.21], [4.35, 6.91, 44.99], [1.3, 6.93, 44.83], [1.34, 5.08, 44.79], [1.52, 0.71, 44.92], [4.24, 4.87, 45.22], [4.18, 0.74, 45.05], [5.55, 6.67, 43.63], [2.88, 6.9, 43.89], [2.88, 0.9, 43.73], [0.04, 4.81, 43.47], [0.02, 2.96, 43.49], [2.83, 2.76, 43.5], [2.84, 5.86, 42.22], [0.01, 7.86, 42.12], [1.43, 2.8, 42.19], [4.23, 2.82, 42.2], [4.07, 0.96, 42.19], [4.37, 4.71, 42.16], [1.6, 0.94, 42.17], [1.29, 4.72, 42.11], [2.83, 2.72, 40.9], [0.01, 2.93, 40.9], [0.01, 4.81, 40.74], [2.83, 0.84, 40.74], [2.83, 6.91, 40.59], [0.01, 6.7, 40.58], [0.01, 1.85, 39.31], [2.82, 3.8, 39.31], [4.23, 6.8, 39.31], [1.42, 6.8, 39.31], [1.27, 4.91, 39.31], [1.57, 0.74, 39.31], [4.38, 4.91, 39.31], [4.08, 0.74, 39.31], [0.01, 6.7, 38.03], [2.83, 6.91, 38.03], [2.83, 0.84, 37.87], [0.01, 4.81, 37.87], [0.01, 2.93, 37.71], [2.83, 2.72, 37.71], [2.83, 5.83, 36.43], [0.01, 7.78, 36.43], [1.42, 2.83, 36.43], [4.23, 2.83, 36.43], [4.08, 0.94, 36.43], [4.38, 4.72, 36.43], [1.57, 0.94, 36.43], [1.27, 4.72, 36.43], [2.83, 2.72, 35.15], [0.01, 2.93, 35.15], [0.01, 4.81, 34.99], [2.83, 0.84, 34.99], [2.83, 6.91, 34.84], [0.01, 6.7, 34.83], [0.01, 1.85, 33.56], [2.82, 3.8, 33.56], [4.23, 6.8, 33.56], [1.42, 6.8, 33.56], [1.27, 4.91, 33.56], [1.57, 0.74, 33.56], [4.38, 4.91, 33.56], [4.08, 0.74, 33.56], [0.01, 6.7, 32.28], [2.83, 6.91, 32.28], [2.83, 0.84, 32.12], [0.01, 4.81, 32.12], [0.01, 2.93, 31.96], [2.83, 2.72, 31.96], [2.87, 5.89, 30.62], [5.61, 7.81, 30.67], [1.42, 2.8, 30.7], [4.22, 2.81, 30.65], [4.04, 0.93, 30.65], [4.39, 4.71, 30.67], [1.57, 0.92, 30.7], [1.32, 4.75, 30.76], [2.78, 2.76, 29.4], [0.03, 2.97, 29.4], [0.14, 4.81, 29.4], [2.73, 0.9, 29.12], [2.82, 6.86, 28.89], [5.47, 6.61, 29.12], [5.57, 2.09, 27.59], [2.62, 3.53, 27.64], [4.26, 7.12, 27.77], [1.27, 6.86, 27.84], [1.25, 4.96, 27.97], [1.32, 0.7, 27.96], [4.37, 3.83, 26.92], [4.06, 0.89, 27.81], [5.49, 6.49, 26.62], [0.2, 4.67, 26.43], [1.29, 3.2, 26.19]], "largest_force_eV_per_A": 0.035}, "notes_on_the_results": {"warnings": ["In the slab of CsPbCl₃, the elements' potentials have shifted from the bulk's by amounts that differ by 0.28 eV, and their mean places its edges.", "CsPbCl₃'s bare levels, and so the dipole, are those of its partly filled plane, and may be far from a real surface's. So may the line-up, where the crystals hardly bond.", "MgAl₂O₄'s bare levels, and so the dipole, are those of its partly filled plane, and may be far from a real surface's. So may the line-up, where the crystals hardly bond.", "The joined cell has rearranged, moving an atom of O in MgAl₂O₄ by 1.4 Å, and another search could end elsewhere.", "In the joined cell, through much of the slab of CsPbCl₃, some distances between neighbours have changed by about 0.3 Å beyond any strain, so it may no longer have the structure that is named.", "The comparison with measurements had no search of the whole zone, and took every spin–orbit shift from r²SCAN, so it doesn't test how the edges of CsPbCl₃ are found here."]}, "run_times": ["structure search with the learned potential PET-MAD and D3 (123 atoms): 439 s on 16 vCPUs (AMD EPYC).", "r²SCAN+rVV10 potentials and edges of a bulk crystal in our DFT code, 2 runs (5 to 14 atoms): 4 to 5 s each on 16 vCPUs (AMD EPYC).", "HSE06 band edges of a bulk crystal in our DFT code, 2 runs (5 to 14 atoms): 9 to 11 s each on 16 vCPUs (AMD EPYC, Intel Xeon).", "r²SCAN+rVV10 relaxation of a slab in our DFT code, 3 runs (25 to 123 atoms): 15 to 177 s each on 16 vCPUs (AMD EPYC, Intel Xeon).", "r²SCAN+rVV10 single point of a slab in our DFT code, 3 runs (25 to 123 atoms): 12 to 388 s each on 16 vCPUs (AMD EPYC, Intel Xeon).", "HSE06 band edges of CsPbCl₃, at listed points and over the zone, in our DFT code (5 atoms): 10 s on 16 vCPUs (AMD EPYC).", "HSE06 band edges of CsPbCl₃ over the zone, without and with spin–orbit coupling, each started from r²SCAN, in our DFT code (5 atoms): 109 s on 16 vCPUs (Intel Xeon).", "HSE06 band edges of MgAl₂O₄, at listed points and over the zone, in our DFT code (14 atoms): 17 s on 16 vCPUs (AMD EPYC)."]}